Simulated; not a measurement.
{"formula": "Fr2AgI5", "space_group": "Fmmm", "property": "orbital make-up of the electronic states", "method": {"name": "r²SCAN+rVV10, with Löwdin's projections of the states", "program": "our DFT code", "known_error": "In our tests on 61 crystals, our DFT code and VASP agreed within 0.05 eV on a centre and 1 point on a share nine times in ten, but another choice of orbitals often changes a share by 10 to 60% of itself, and typically moves a centre by 0.1 eV, or by 0.3 for an early metal's d and 0.7 for a metal's p."}, "notes": ["Our DFT code projects the states on free atoms' orbitals, made orthogonal by Löwdin's method, and our own script averages over energy, so counts and shares are approximate.", "A shell's centre is the mean energy of the middle 80% of its filled states, over all its element's atoms, and its marks are the means around their 10% and 90% points. Its count includes its share of the bonds, so a formally empty shell has one too.", "Energies are from the valence-band top, and states are counted down to −12 eV, or −17 for I 5p. A shell may have gaps between its marks, so its centre is a mean and needn't be a level. Weight in a distant band can pull a mark far out, and the centre too.", "The shares of the highest filled and the lowest empty state are means over any states that are degenerate with them. Those within 0.3 eV can differ, since a flatter band nearby can outweigh that state.", "The rest of the states lies in shells that aren't named, such as most elements' outer s, or in no orbital, as between the atoms. Most metals' empty p shells aren't projected on, so their neighbours' counts and shares take in part of that weight.", "These states are calculated without spin–orbit coupling, which would split I 5p.", "The remaining notes are on the crystal's structure and ground state.", "Nearly all the compounds of Fr from which the hull is built are copies of like elements' compounds, so a missing competing phase is likelier than usual.", "The gap of a halide in r²SCAN+rVV10 is typically 25 to 35% too narrow, by our tests."], "values": {"filled_shells": {"Ag 4d": {"electrons_per_atom": 9.9, "centre_eV": -3.12, "lower_mark_eV": -4.0, "upper_mark_eV": -1.7}, "I 5p": {"electrons_per_atom": 5.4, "centre_eV": -1.67, "lower_mark_eV": -3.7, "upper_mark_eV": -0.6}}, "shares_within_0.3_eV_of_the_valence_band_top_percent": {"I 5p": 76, "Ag 4d": 16, "the rest": 8}, "shares_within_0.3_eV_of_the_conduction_band_bottom_percent": {"I 5p": 90, "Ag 4d": 2, "the rest": 8}, "shares_of_the_highest_filled_state_percent": {"I 5p": 75, "Ag 4d": 17, "the rest": 8}, "shares_of_the_lowest_empty_state_percent": {"I 5p": 92, "the rest": 8}}, "structure": {"cell": {"a": 9.234, "b": 12.352, "c": 13.285}, "sites": [["Fr", "8f", 0.25, 0.25, 0.25], ["Ag", "4a", 0, 0, 0], ["I", "4b", 0, 0, 0.5], ["I", "8h", 0, 0.2589, 0], ["I", "8i", 0, 0, 0.1995]], "relaxed_in": "r²SCAN+rVV10", "starting_structure": "a guess, made by putting other elements into another crystal's structure, with its cell estimated from like compounds, by learned potentials and a fit to DFT's volumes"}, "ground_state": {"method": "r²SCAN+rVV10", "program": "our DFT code", "energy_above_hull_meV_per_atom": 41, "magnetic_order": "none"}, "notes_on_the_results": {"notes": ["The remaining notes are on the crystal's structure and ground state.", "The crystal's relaxation began in space group Fmm2 with 8 atoms in the primitive cell, and ended within 0.03 Å of the higher symmetry of space group Fmmm."]}, "run_times": {"this_property": ["Our DFT code, r²SCAN+rVV10 single point with density of states (8 atoms, 4×4×4 k-mesh, 9×9×9 k-mesh for the density of states): 87 s on 16 vCPUs (Intel Xeon)."]}}